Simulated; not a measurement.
{"formula": "EuBr2·H2O", "space_group": "Pnma", "property": "effective masses", "method": {"name": "r²SCAN without spin–orbit coupling or phonons, as the bare bands' conductivity masses, averaged over each edge's carriers at 300 K", "program": "The DFT code and BoltzTraP2 26.3.1", "known_error": "We have no test on magnets or on bands as narrow as its holes', whose masses depend strongly on the functional, and whose real carriers often hop as small polarons."}, "notes": ["A carrier's mass is the harmonic mean over directions.", "The distance to the next band is the least at one k-point, among the states within 0.1 eV of the edge.", "A density-of-states mass is that of one band with both spins which would hold as many carriers.", "Spin–orbit coupling on its heavy atoms can change the masses markedly.", "The moments are held in their order, which a real crystal may have lost at 300 K. Another order, even of nearly the same energy, can halve or double a heavy mass.", "Values are capped at 50 mₑ. A heavier mass is only rough, and the interpolation's noise can make it far too light.", "r²SCAN puts europium's filled 4f states too high, so the holes here may be theirs where a real crystal's aren't.", "Coordinates of k are in the reciprocal axes of the conventional cell.", "The remaining notes are on the crystal's structure and ground state.", "r²SCAN can make the volume of a compound of divalent Eu 5% too small.", "r²SCAN puts europium's filled 4f states too high, so the real gap may be much wider than r²SCAN's.", "r²SCAN can choose the wrong magnetic order, or give one to a crystal that really has none."], "caution": "Some of these results are doubtful; see the notes after them.", "structure": {"cell": {"a": 11.404, "b": 4.272, "c": 9.178}, "sites": [["Eu", "4c", 0.1882, 0.25, 0.1133], ["O", "4c", 0.1747, 0.25, 0.6124], ["H", "4c", 0.1196, 0.25, 0.6932], ["H", "4c", 0.1252, 0.25, 0.5263], ["Br", "4c", 0.3836, 0.25, 0.8479], ["Br", "4c", 0.3993, 0.25, 0.3846]], "relaxed_in": "r²SCAN", "starting_structure": "a guess, made by putting other elements into another crystal's structure, and relaxing or resizing it with learned potentials"}, "values": {"electron_mass_mₑ": 0.4, "electron_masses_by_direction_mₑ": {"along b": 0.33, "along c": 0.43, "along a": 0.47}, "electron_density_of_states_mass_mₑ": 0.27, "effective_density_of_conduction_states_at_300_K_per_cm3": 3.4e+18, "conduction_bottom_at": "Γ", "distance_to_the_next_conduction_band_of_its_spin_eV": 0.0, "distance_to_the_conduction_bottom_of_the_other_spin_eV": 0.31, "hole_mass_mₑ": "over 50", "hole_masses_by_direction_mₑ": {"along b": "over 50", "along c": "over 50", "along a": "over 50"}, "hole_density_of_states_mass_mₑ": "over 50", "valence_top_at": "near k = (0.4, 0.17, 0)", "distance_to_the_next_valence_band_of_its_spin_eV": 0.0, "distance_to_the_valence_top_of_the_other_spin_eV": "over 3"}, "ground_state": {"method": "r²SCAN", "program": "dft", "energy_above_hull_meV_per_atom": 0, "magnetic_order": "ferromagnetic", "kind_of_order_is_decided_in_this_method": false}, "notes_on_the_results": {"notes": ["The valence band comes within 0.02 eV of its top at Γ too.", "Holes, whose edge lies at a point near k = (0.4, 0.17, 0): 140 mₑ along b, 300 along c and 1200 along a, with a harmonic mean of 270. Their band comes within 0.02 eV of that edge at Γ, where the gap counts as direct. Their density-of-states mass, that of one band with both spins which would hold as many carriers as all their valleys do, is 52 mₑ. Two bands of one spin meet at the edge, to within 5 meV. The other spin's edge lies about 3.39 eV lower.", "The gap of these bands, 1.49 eV, is well under HSE06's, 3.47, so their edges may be other states than the real ones, or have other shapes.", "The interpolation failed our checks on a uniform k-mesh of 120 points, so these masses are from one of 320, with any finer points near the band edges.", "A check of the slopes at some points suggests that the interpolation makes the holes about 12% too heavy.", "The remaining notes are on the crystal's structure and ground state.", "The magnetic order is undecided, since the lowest states are too close to rank with confidence.", "The gap depends on the order: in r²SCAN and on the same k-points, another state, with opposed spins and no net moment, has a gap that is 0.14 eV wider."]}, "run_times": {"this_property": ["r²SCAN single point with band energies, 14 runs (24 atoms, 80 k-points, spin-polarised): from 21 s (bands at 1 k-point) to 2.6 min (bands at 320 k-points) on 16 vCPUs (Intel Xeon), summing to 15 min.", "BoltzTraP2, band interpolation and Boltzmann transport, 2 runs (24 atoms, 32 bands): 24 s (236 irreducible k-points) and 42 s (794 irreducible k-points) on 4 vCPUs (AMD EPYC).", "Together these used 4.2 vCPU-hours."]}}